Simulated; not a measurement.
{"formula": "VRuB", "space_group": "P-62m", "property": "orbital make-up of the electronic states", "method": {"name": "r²SCAN, with Löwdin's projections of the states", "program": "our DFT code", "known_error": "In our tests on 61 crystals, our DFT code and VASP agreed within 0.05 eV on a centre and 1 point on a share nine times in ten, but another choice of orbitals often changes a share by 10 to 60% of itself, and typically moves a centre by 0.1 eV, or by 0.3 for an early metal's d and 0.7 for a metal's p."}, "notes": ["Our DFT code projects the states on free atoms' orbitals, made orthogonal by Löwdin's method, and our own script averages over energy, so counts and shares are approximate.", "A shell's centre is the mean energy of the middle 80% of its filled states, over all its element's atoms, and its marks are the means around their 10% and 90% points. Its count includes its share of the bonds, so a formally empty shell has one too.", "Energies are from the Fermi level, and states are counted down to −12 eV, or −17 for V 3d and B 2p. A shell may have gaps between its marks, so its centre is a mean and needn't be a level. Weight in a distant band can pull a mark far out, and the centre too.", "Densities of states are of both spins, and are converged to about 5%, except beside narrow peaks and in dips. Those at the Fermi level are averaged over about 0.1 eV, so beside a steep edge they take in its tail.", "The rest of the states lies in shells that aren't named, such as most elements' outer s, or in no orbital, as between the atoms. Most metals' empty p shells aren't projected on, so their neighbours' counts and shares take in part of that weight."], "caution": "The crystal's structure or ground state is in some doubt; see the notes after the results.", "values": {"filled_shells": {"V 3d": {"electrons_per_atom": 3.8, "centre_eV": -2.75, "lower_mark_eV": -6.0, "upper_mark_eV": -0.4}, "Ru 4d": {"electrons_per_atom": 7.2, "centre_eV": -4.04, "lower_mark_eV": -6.9, "upper_mark_eV": -1.8}, "B 2p": {"electrons_per_atom": 2.6, "centre_eV": -4.41, "lower_mark_eV": -6.9, "upper_mark_eV": -1.8}}, "states_at_the_fermi_level_per_eV_per_atom": 0.46, "mean_states_per_eV_per_atom_in_ranges_from_the_fermi_level": {"−1.5 to 0 eV": 0.35, "−0.3 to 0 eV": 0.55, "0 to 0.3 eV": 0.58, "0 to 1.5 eV": 1.11}, "shares_at_the_fermi_level_percent": {"V 3d": 69, "Ru 4d": 24, "B 2p": 4, "the rest": 3}, "states_at_the_fermi_level_per_eV_per_atom_of_its_element": {"V 3d": 0.96, "Ru 4d": 0.33, "B 2p": 0.057}}, "structure": {"cell": {"a": 6.191, "c": 2.912}, "sites": [["V", "3f", 0.4077, 0, 0], ["Ru", "3g", 0.7423, 0, 0.5], ["B", "1a", 0, 0, 0], ["B", "2d", "1/3", "2/3", 0.5]], "relaxed_in": "r²SCAN", "starting_structure": "a guess, made by putting other elements into a known structure and scaling its cell"}, "ground_state": {"method": "r²SCAN", "program": "our DFT code", "energy_above_hull_meV_per_atom": 94, "magnetic_order": "ferromagnetic", "kind_of_order_is_decided_in_this_method": false}, "notes_on_the_results": {"notes": ["Within 1.5 eV of the Fermi level the density of states, per eV and atom and averaged over about 0.1 eV, is highest (1.62) at +0.90 eV. Within 1.5 eV of the Fermi level it is lowest (0.21) at −0.65 eV.", "The remaining notes are on the crystal's structure and ground state.", "The magnetic order is undecided, since the lowest states are too close to rank with confidence. DFT often gives a metal weak moments that the real one lacks, so this one's may not be real."]}, "run_times": {"this_property": ["Our DFT code, r²SCAN single point with density of states (9 atoms, 588 k-points, 3,168-point k-mesh for the density of states, spin-polarised): 37 s on 16 vCPUs (AMD EPYC)."]}}